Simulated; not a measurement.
{"formula": "CsK5At6", "space_group": "C2/m", "property": "orbital make-up of the electronic states", "method": {"name": "r²SCAN+rVV10, with Löwdin's projections of the states", "program": "our DFT code", "known_error": "In our tests on 61 crystals, our DFT code and VASP agreed within 0.05 eV on a centre and 1 point on a share nine times in ten, but another choice of orbitals often changes a share by 10 to 60% of itself, and typically moves a centre by 0.1 eV, or by 0.3 for an early metal's d and 0.7 for a metal's p."}, "notes": ["Our DFT code projects the states on free atoms' orbitals, made orthogonal by Löwdin's method, and our own script averages over energy, so counts and shares are approximate.", "A shell's centre is the mean energy of the middle 80% of its filled states, over all its element's atoms, and its marks are the means around their 10% and 90% points. Its count includes its share of the bonds, so a formally empty shell has one too.", "Energies are from the valence-band top, and states are counted down to −17 eV. A shell may have gaps between its marks, so its centre is a mean and needn't be a level. Weight in a distant band can pull a mark far out, and the centre too.", "The shares of the highest filled and the lowest empty state are means over any states that are degenerate with them. Those within 0.3 eV can differ, since a flatter band nearby can outweigh that state.", "The empty d shell of Cs isn't projected on, so the other atoms' shares take in part of that weight.", "These states are calculated without spin–orbit coupling, which would split At 6p and Cs 5p.", "The remaining notes are on the crystal's structure and ground state.", "Nearly all the compounds of At from which the hull is built are copies of like elements' compounds, so a missing competing phase is likelier than usual.", "Spin–orbit coupling, left out unless a result names it, is strong in At. In our r²SCAN tests it raised four astatides' formation energies by 0.2 eV per At atom, lowered KAtF₄'s by as much, and narrowed the astatides' gaps by up to 0.9 eV.", "The gap in r²SCAN+rVV10 is typically 20 to 30% too narrow, by our tests.", "With spin–orbit coupling a gap in r²SCAN+rVV10 is usually too narrow, so it needn't be nearer the real one than the gap without."], "caution": "Some of these results are doubtful; see the notes after them.", "values": {"filled_shells": {"Cs 5p": {"electrons_per_atom": 6.0, "centre_eV": -7.23, "lower_mark_eV": -7.3, "upper_mark_eV": -7.2}, "K 3p": {"electrons_per_atom": 6.0, "centre_eV": -12.7, "lower_mark_eV": -13.0, "upper_mark_eV": -12.5}, "At 6p": {"electrons_per_atom": 5.7, "centre_eV": -0.6, "lower_mark_eV": -1.1, "upper_mark_eV": -0.2}}, "shares_within_0.3_eV_of_the_valence_band_top_percent": {"At 6p": 98, "the rest": 2}, "shares_within_0.3_eV_of_the_conduction_band_bottom_percent": {"At 6p": 3, "the rest": 97}, "shares_of_the_highest_filled_state_percent": {"At 6p": 99, "the rest": 1}, "shares_of_the_lowest_empty_state_percent": {"the rest": 100}}, "structure": {"cell": {"a": 8.944, "b": 15.477, "c": 8.937, "beta": 109.55}, "sites": [["Cs", "2a", 0, 0, 0], ["K", "2d", 0, 0.5, 0.5], ["K", "4g", 0, 0.3318, 0], ["K", "4h", 0, 0.1615, 0.5], ["At", "4i", 0.2634, 0, 0.7435], ["At", "8j", 0.2387, 0.3258, 0.7404]], "relaxed_in": "r²SCAN+rVV10", "starting_structure": "a guess, made by putting other elements into another crystal's structure, with its cell estimated from like compounds, by learned potentials and a fit to DFT's volumes"}, "ground_state": {"method": "r²SCAN+rVV10", "program": "our DFT code", "energy_above_hull_meV_per_atom": 14, "magnetic_order": "none"}, "notes_on_the_results": {"notes": ["The highest energy at which Cs 5p holds most of the states is −7.21 eV, and the next band begins 5.75 eV above that. The highest energy at which K 3p holds most of the states is −12.46 eV, and the next band begins 5.20 eV above that.", "The rest of the states lies in shells that aren't named, such as most elements' outer s, or in no orbital, as between the atoms. At the conduction-band bottom it is so large that the named shells are a poor description. Most metals' empty p shells aren't projected on, so their neighbours' counts and shares take in part of that weight."]}, "run_times": {"this_property": ["Our DFT code, r²SCAN+rVV10 single point with density of states (12 atoms, 48 k-points, 448-point k-mesh for the density of states): 2.4 min on 16 vCPUs (Intel Xeon)."]}}